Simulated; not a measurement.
{"formula": "Ti2CuAl3", "space_group": "R-3m", "property": "orbital make-up of the electronic states", "method": {"name": "r²SCAN, with Löwdin's projections of the states", "program": "our DFT code", "known_error": "In our tests on 61 crystals, our DFT code and VASP agreed within 0.05 eV on a centre and 1 point on a share nine times in ten, but another choice of orbitals often changes a share by 10 to 60% of itself, and typically moves a centre by 0.1 eV, or by 0.3 for an early metal's d and 0.7 for a metal's p."}, "notes": ["Our DFT code projects the states on free atoms' orbitals, made orthogonal by Löwdin's method, and our own script averages over energy, so counts and shares are approximate.", "A shell's centre is the mean energy of the middle 80% of its filled states, over all its element's atoms, and its marks are the means around their 10% and 90% points. Its count includes its share of the bonds, so a formally empty shell has one too.", "Energies are from the Fermi level, and states are counted down to −12 eV, or −17 for Ti 3d and Al 3p. A shell may have gaps between its marks, so its centre is a mean and needn't be a level. Weight in a distant band can pull a mark far out, and the centre too.", "Densities of states are of both spins, and are converged to about 5%, except beside narrow peaks and in dips. Those at the Fermi level are averaged over about 0.1 eV, so beside a steep edge they take in its tail.", "The rest of the states lies in shells that aren't named, such as most elements' outer s, or in no orbital, as between the atoms. Most metals' empty p shells aren't projected on, so their neighbours' counts and shares take in part of that weight.", "The remaining notes are on the crystal's structure and ground state.", "r²SCAN can give a metal moments that are too large, or that the real one lacks, and can choose the wrong order."], "structure": {"cell": {"a": 5.152, "c": 11.84}, "sites": [["Ti", "6c", 0, 0, 0.379], ["Cu", "3a", 0, 0, 0], ["Al", "9d", 0.5, 0, 0.5]], "relaxed_in": "r²SCAN", "starting_structure": "a guess, made by putting other elements into another crystal's structure, and relaxing or resizing it with learned potentials"}, "values": {"filled_shells": {"Ti 3d": {"electrons_per_atom": 2.9, "centre_eV": -1.38, "lower_mark_eV": -4.0, "upper_mark_eV": -0.3}, "Cu 3d": {"electrons_per_atom": 9.7, "centre_eV": -3.91, "lower_mark_eV": -4.7, "upper_mark_eV": -2.8}, "Al 3p": {"electrons_per_atom": 2.6, "centre_eV": -3.54, "lower_mark_eV": -7.5, "upper_mark_eV": -0.9}}, "states_at_the_fermi_level_per_eV_per_atom": 0.4, "mean_states_per_eV_per_atom_in_ranges_from_the_fermi_level": {"−1.5 to 0 eV": 0.66, "−0.3 to 0 eV": 0.5, "0 to 0.3 eV": 0.46, "0 to 1.5 eV": 0.57}, "shares_at_the_fermi_level_percent": {"Ti 3d": 67, "Al 3p": 18, "Cu 3d": 3, "the rest": 12}, "states_at_the_fermi_level_per_eV_per_atom_of_its_element": {"Ti 3d": 0.81, "Cu 3d": 0.072, "Al 3p": 0.14}}, "ground_state": {"method": "r²SCAN", "program": "our DFT code", "energy_above_hull_meV_per_atom": 0, "magnetic_order": "ferromagnetic"}, "notes_on_the_results": {"notes": ["Within 1.5 eV of the Fermi level the density of states, per eV and atom and averaged over about 0.1 eV, is highest (0.82) at −1.05 eV. It stays above half of that from −2.88 to −0.03 eV, which reaches beyond those 1.5 eV. Within 1.5 eV of the Fermi level it is lowest (0.39) at +0.05 eV."]}, "run_times": {"this_property": ["Our DFT code, r²SCAN single point with density of states (6 atoms, 9×9×9 k-mesh, 16×16×16 k-mesh for the density of states, spin-polarised): 24 s on 16 vCPUs (AMD EPYC)."]}}